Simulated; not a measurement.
{"formula": "Pd5CuSb", "space_group": "P4/mmm", "property": "plasma frequency and Fermi velocity", "method": {"name": "r²SCAN", "program": "The DFT code and BoltzTraP2 26.3.1", "known_error": "In our tests on 28 metals, its plasma frequencies missed the measured ones by 13% in the median and were mostly too high, most of all in the magnets Fe and FeSn, at 1.7 and 2.6 times the measured."}, "notes": ["BoltzTraP2 interpolated the bands from 440 irreducible k-points. The sums over the Fermi surface are at 300 K, without spin–orbit coupling. The plasma frequency is Drude's, unscreened. All electrons are taken to have one mean free path λ, which isn't calculated. Correlations that make electrons heavier are left out."], "values": {"plasma_frequency_eV": 5.51, "rms_fermi_velocity_1e5_m_per_s": 6.04, "resistivity_times_mean_free_path_1e-16_ohm_m2": 11.2, "lowest_plasma_frequency_eV": 5.12, "highest_plasma_frequency_eV": 6.22, "resistivity_times_mean_free_path_along_best_axis_1e-16_ohm_m2": 9.21, "resistivity_times_mean_free_path_along_worst_axis_1e-16_ohm_m2": 12.5}, "structure": {"cell": {"a": 3.968, "c": 7.234}, "sites": [["Pd", "1a", 0, 0, 0], ["Pd", "4i", 0, 0.5, 0.2587], ["Cu", "1c", 0.5, 0.5, 0], ["Sb", "1b", 0, 0, 0.5]], "relaxed_in": "r²SCAN", "starting_structure": "a guess, made by putting other elements into a known structure and scaling its cell"}, "ground_state": {"method": "r²SCAN", "program": "dft", "energy_above_hull_meV_per_atom": 59, "magnetic_order": "none"}, "notes_on_the_results": {"notes": ["The plasma frequency is 5.12 eV in the ab plane and 6.22 along c, with a root mean square of 5.51. On their own k-mesh, these sums have 0.52 states per eV and atom at the Fermi level.", "The resistivity times λ is 12.5 × 10⁻¹⁶ Ω m² in the ab plane and 9.21 along c, with a harmonic mean of 11.2."]}, "run_times": {"this_property": ["r²SCAN single point with band energies, 2 runs (7 atoms, 384 k-points): 18 s (bands at 75 k-points) and 22 s (bands at 175 k-points) on 4 vCPUs (Intel Xeon).", "r²SCAN single point with band energies, 3 runs (7 atoms, 384 k-points): from 14 s (bands at 440 k-points) to 18 s (bands at 320 k-points) on 16 vCPUs (Intel Xeon), summing to 48 s.", "BoltzTraP2, band interpolation and Boltzmann transport, 3 runs (7 atoms, 6 bands): from 10 s (75 irreducible k-points) to 12 s (440 irreducible k-points) on 4 vCPUs (AMD EPYC), summing to 34 s.", "Together these used 18 vCPU-minutes."]}}